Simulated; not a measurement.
{"series": "The size of Sc on a site of B in crystals with a gap, at the charge 0", "what_changes": "the host", "about": "These values are gathered from the members' own records, and the series may have further members that aren't given here. A pair of members is compared in the methods that have both. The methods disagree on it if two put it in opposite orders, each by more than any stated margin, and it's otherwise too close to tell if one is within that margin. Signs are counted likewise. A percentage is null where the mean size is within the margin. Agreement between methods doesn't show that they're right.", "quantities": [{"quantity": "the relaxation volume, in Å³", "methods_and_checks": ["Plane-wave PAW DFT, from supercells' stresses, with each method on its own lattice. Against measurements, and as a share of their mean size, HSE06 missed the volumes of 12 dopants in Si, Ge, GaAs and diamond by 20% on average, the pressure shifts of 16 levels in Si, Ge, GaAs and InP by 19%, and the traceless dipoles of 6 defects in Si and diamond by 26%, with every clear sign right. Most of those levels' shifts are largely the band's own. No other host was checked, and so no oxide or nitride."], "members": [{"member": "zinc-blende BAs", "HSE06": 18.4, "DD-r²SCAN": 18.8, "r²SCAN": 18.8}, {"member": "zinc-blende BN", "HSE06": 13.4, "DD-r²SCAN": 13.5, "r²SCAN": 13.6}], "agreement": {"margin": 0.7, "all methods": {"on_each_member's_sign": {"agree": 2, "disagree": 0}, "on_each_pair's_order": {"agree": 1, "disagree": 0}}, "DD-r²SCAN against HSE06": {"on_each_member's_sign": {"agree": 2, "disagree": 0}, "on_each_pair's_order": {"agree": 1, "disagree": 0}, "mean_difference": 0.25, "mean_absolute_difference_as_percent_of_the_mean_size": 1.6, "mean_absolute_difference_in_changes_between_members_as_percent_of_their_mean_size": 6.0}, "r²SCAN against HSE06": {"on_each_member's_sign": {"agree": 2, "disagree": 0}, "on_each_pair's_order": {"agree": 1, "disagree": 0}, "mean_difference": 0.3, "mean_absolute_difference_as_percent_of_the_mean_size": 1.9, "mean_absolute_difference_in_changes_between_members_as_percent_of_their_mean_size": 4.0}}}]}